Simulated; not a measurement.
{"formula": "Sr5Ir3O12", "space_group": "P-62m", "property": "phonon-limited electrical resistivity", "method": {"name": "An attempt at harmonic phonons and their coupling to the electrons by linear response in r²SCAN, without spin–orbit coupling, and then at the Boltzmann equation, whose result our own script scales to the converged plasma energy", "program": "dft", "known_error": "In our tests it gave 0.35 to 1.6 times the measured resistivities of 37 compounds, and typically 0.85 times."}, "notes": ["Spin–orbit coupling is left out, which may matter with Ir.", "The remaining notes are on the crystal's structure and ground state.", "Without a U, r²SCAN can turn an insulating oxide or halide with moments into a metal.", "The magnetic orders were compared without spin–orbit coupling, which is strong on Ir, and can change which is lowest.", "r²SCAN can give a metal moments that are too large, or that the real one lacks, and can choose the wrong order."], "caution": "The crystal's structure or ground state is in some doubt; see the notes after the results.", "values": {"resistivity_300K_microohm_cm": null}, "structure": {"cell": {"a": 9.874, "c": 3.279}, "sites": [["Sr", "2c", "1/3", "2/3", 0], ["Sr", "3f", 0.2805, 0, 0], ["Ir", "3g", 0.6647, 0, 0.5], ["O", "3f", 0.5409, 0, 0], ["O", "3f", 0.7905, 0, 0], ["O", "6k", 0.214, 0.4416, 0.5]], "relaxed_in": "r²SCAN", "starting_structure": "a guess, made by putting other elements into another crystal's structure, and relaxing or resizing it with learned potentials"}, "ground_state": {"method": "r²SCAN", "program": "dft", "energy_above_hull_meV_per_atom": 0, "magnetic_order": "ferrimagnetic", "kind_of_order_is_decided_in_this_method": false}, "notes_on_the_results": {"notes": ["No value is given. The ground state has moments, which a run in PBEsol didn't keep, and this calculation is of the crystal without them.", "It is a semimetal or a poor metal, with a plasma energy of 1.4 eV in r²SCAN, whose few carriers depend too much on the functional and the mesh. The run for the linear response has 3.0 times as many states at the Fermi level as the ground state's, so its coupling could be that of another state. Relaxed again, its volume is 0.9% smaller. The run's numbers follow all the same. They may be far off.", "The DFT code relaxed the crystal again in r²SCAN, where its volume is 0.9% smaller. Linear response gave its harmonic phonons and their coupling to the electrons, on a mesh that stands for a supercell 13 Å wide. The electrons' smearing of 0.4 eV, with which the phonons were calculated, can hide a weak charge-density wave. For the sums over the Fermi surface, the phonons and their coupling were interpolated onto a much denser mesh.", "By the Boltzmann equation, phonons give a perfect crystal 95.7 μΩ cm at 300 K, as the inverse of its mean conductivity. It is 260 in the plane of a and b, and 42.2 along c.", "Carriers, in r²SCAN: a plasma energy of 1.36 eV, 0.57 states per eV per atom at the Fermi level, and a root mean square speed of 0.13 × 10⁶ m/s. The plasma energy is a root mean square over directions. It is 0.834 in the plane of a and b, and 2.05 along c. The density of states is averaged over much less than 0.1 eV, and a mean over that range differs from it.", "Scattering: λ = 0.18, and λ_tr = 0.20 with each collision counted by how much it turns the current. Half of λ_tr comes from phonons under 48.2 meV. The lifetime, by Drude's formula, is 27.5 fs.", "In μΩ cm, the resistivity is 1207 λ_tr over the square of the plasma energy in eV, times 0.78 for how fully 300 K excites the phonons, and times 0.93 for the rest: the current favours the states that scatter least, and the bands change within kT of the Fermi level. With only the temperature and the phonons' excitation changed, as in Ziman's formula, it rises by 0.485% per K at 300 K, and falls to 6.54 μΩ cm at 77 K, where that formula errs high. Half of the resistivity at 77 K comes from phonons under 14.8 meV.", "The mean free path, weighted by the current, is 3.83 nm. A square wire 8 nm wide along c, the best of three directions at right angles, would have 52.6 μΩ cm, if its walls scatter every electron diffusely. Wires in other directions may differ: in our two tests on cubic metals, they gave up to 7% more in NiAl, and about twice as much in ReO₃.", "By Drude's formula, the resistivity is scaled from the plasma energy on the Fermi surface's mesh to the converged one. The mean free path isn't scaled, and its change with the mesh isn't given. With an eighth of the points on the mesh for the Fermi surface, the resistivity comes out 2% lower, and the wire's differs by 2%. The density of states on the mesh for the Fermi surface is 5% below the converged one, so λ is probably about as much too low. The figure that is given for the states at the Fermi level is the converged one, and not the mesh's. The phonons' own mesh wasn't refined.", "The remaining notes are on the crystal's structure and ground state.", "The magnetic order is undecided, since the lowest states are too close to rank with confidence.", "Spin–orbit coupling takes the ground state's density of states at the Fermi level from 0.19 to 0.24 per eV per atom."]}, "run_times": {"this_property": ["r²SCAN single point, 2 runs (20 atoms): 11 s (63 k-points) and 38 s (375 k-points) on 4 vCPUs (AMD EPYC).", "r²SCAN relaxation (20 atoms, 176 k-points, 6 steps): 18 s on 16 vCPUs (AMD EPYC).", "r²SCAN DFPT electron–phonon coupling with its ground state, Boltzmann resistivity and Eliashberg equations (20 atoms, 432 k-points, 16-point q-mesh, 5,488-point fine k- and q-mesh): 34 min on 60 vCPUs (Intel Xeon).", "Together these used 34 vCPU-hours."]}}